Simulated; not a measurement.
{"material": "R-3c Ga₂O₃(01-12) on I4/mmm K₂HgO₂(101)", "family": "junctions of semiconductors and insulators", "design": {"substrate": "K2HgO2", "film": "Ga2O3 R-3c", "fit": 1}, "method": "One abrupt interface between two stoichiometric slabs in vacuum, at 0 K, with the film strained to the substrate. Indices are on the axes of each space group's standard setting. Each crystal was relaxed beforehand in r²SCAN+rVV10 in VASP. The learned potential PET-MAD ranked its faces and endings, and with D3 chose the arrangement, and but for magnetic metals and some other magnets set the film's thinning and inner displacements and each slab's far face, which DFT holds as they are. r²SCAN+rVV10 in our DFT code (PAW, 480 eV, dipole correction) relaxed up to 6 Å on each side of the interface, and the same atoms of each slab alone, for up to three pairs of endings. The values are those of the pair with the highest work of separation less the cost of its two cuts, which is the potential's less what the bare slabs gain in DFT. Band edges are those of the unstrained bulk crystals in HSE06, plus any spin–orbit shift from r²SCAN in VASP, lined up by the atoms' potentials in each slab's middle, and followed to the interface along any field there.", "check_against_measurements": {"summary": "The valence offsets were compared with published measurements on 103 pairs, whatever face was measured, and the conduction offsets on 40, many of them derived from measured gaps. They were 0.91 and 0.93 eV off (root mean square). Half of the valence offsets were within 0.38 eV, but 19 missed by over 1 eV, and the worst by 3.9 eV. Sorted afterwards, those with a face that is said to be made neutral by a partly filled plane, or with a warning of a field, did no better than predicting no change, and those with a gap of over 6 eV were about 1.2 eV off. The work and the dipole are unchecked. About a fifth of the library was added after this comparison: most of its magnets, ordered alloys and semimetals, every crystal of over 24 atoms, and those with Pr, Nd or a noble gas.", "properties": {"valence offset": {"bar": "missed, with a mean error in a change of 0.92 eV, against a bar of 0.35 and 1.76 for predicting no change", "least_change_taken_as_resolved": "0.95 eV"}, "conduction offset": {"bar": "missed, with a mean error in a change of 0.70 eV, against a bar of 0.35 and 1.42 for predicting no change", "least_change_taken_as_resolved": "0.95 eV"}}}, "known_limit": "Our DFT code often warns that a k-mesh, which is shifted off Γ, lacks the crystal's symmetry. For 107 bulk crystals with that warning, the HSE06 gaps were within 0.1 eV of VASP's. Its effect on the slabs is untested.", "warnings": ["Nothing tests how far the two crystals would react in time, or whether this interface could be grown. Other faces, endings or oxygen contents can give very different values."], "caution": "Some of these results are doubtful; see the notes after them.", "substrate": {"formula": "K2HgO2", "space_group": "I4/mmm", "lattice_lengths_A": [3.856, 3.856, 13.988], "face": "(101)", "cells_in_the_ending": 1, "outer_planes_before_relaxing": "K, O at 0.7 Å, Hg at 1.2 Å, O at 1.8 Å", "on_the_relaxed_bare_face": "each element's outermost atom lies at a depth of 0.0 Å for K, 0.8 Å for O and 1.1 Å for Hg", "hse06_gap_eV": 3.29, "r2scan_rvv10_gap_without_spin_orbit_coupling_eV": 2.36, "spin_orbit_coupling_included": true, "bare_ionisation_energy_eV": 4.05, "bare_electron_affinity_eV": 0.76}, "film": {"formula": "Ga2O3", "space_group": "R-3c", "lattice_lengths_A": [4.985, 4.985, 13.421], "face": "(01-12)", "cells_in_the_ending": 1, "outer_planes_before_relaxing": "O₂, Ga₂ at 0.3 Å, O₂ at 1.1 Å, Ga₂ at 1.9 Å", "on_the_relaxed_bare_face": "each element's outermost atom lies at a depth of 0.0 Å for O and 0.4 Å for Ga", "note": "The lattice lengths are the unstrained crystal's, and the bare levels the strained film's.", "hse06_gap_eV": 4.63, "r2scan_rvv10_gap_without_spin_orbit_coupling_eV": 3.53, "spin_orbit_coupling_included": true, "bare_ionisation_energy_eV": 8.2, "bare_electron_affinity_eV": 3.56}, "fit": "3 cells of Ga₂O₃(01-12) on 3 of K₂HgO₂(101), with [2-201] along [1-1-1], in 83.9 Å² and 225 atoms; the film is strained by +3.1% and +2.4% in the plane and −2.5% along its normal", "values": {"valence_offset_eV": 0.08, "conduction_offset_eV": 1.42, "work_of_separation_J_per_m2": 1.0, "shortest_distance_across_A": 1.92, "interface_dipole_eV": 4.23, "alignment": "between types I and II, as the two valence edges are nearly level"}, "standard_errors": {}, "definitions": {"valence_offset_eV": "The film's valence edge less the substrate's.", "conduction_offset_eV": "The film's conduction edge less the substrate's.", "work_of_separation_J_per_m2": "The energy to part the interface into two relaxed slabs, with the film still strained.", "shortest_distance_across_A": "The shortest distance between an atom of the substrate and one of the film.", "interface_dipole_eV": "How far joining raises the film's levels against the substrate's, from where a common vacuum level puts them."}, "search": ["the learned potential PET-MAD, with D3's dispersion, relaxed 32 placings, and has a work of separation of 1.06 J/m² for this one", "K₂HgO₂ ends, before relaxing and in one cell of its face, in K, O at 0.7 Å, Hg at 1.2 Å, O at 1.8 Å", "Ga₂O₃ ends, before relaxing and in one cell of its face, in O₂, Ga₂ at 0.3 Å, O₂ at 1.1 Å, Ga₂ at 1.9 Å"], "other_endings": [], "bonding": "shortest distance across 1.92 Å (Ga–O, the film's atom first); contacts within 1.17 times their covalent radii and 0.7 Å of both atoms' shortest: Ga–O 3.6 per nm² at 1.92–1.98 Å, O–K 8.3 per nm² at 2.37–3.04 Å, Ga–K 1.2 per nm² at 3.07 Å", "structure": {"cell_A": [[1.928, 7.255, 0.0], [-11.568, 0.0, 0.0], [0.0, 0.0, 48.0]], "symbols": "K O Hg O K K O Hg O K K O Hg O K K O Hg O K K O Hg O K K O Hg O K K O Hg O K K O Hg O K K O Hg O K K O Hg O K K O Hg O K K O Hg O K K O Hg O K K O Hg O K K O Hg O K O O Ga Ga O O Ga Ga O O O O Ga Ga O O Ga Ga O O O O Ga Ga O O Ga Ga O O O O Ga Ga O O Ga Ga O O O O Ga Ga O O Ga Ga O O O O Ga Ga O O Ga Ga O O O O Ga Ga O O Ga Ga O O O O Ga Ga O O Ga Ga O O O O Ga Ga O O Ga Ga O O O O Ga Ga O O Ga Ga O O O O Ga Ga O O Ga Ga O O O O Ga Ga O O Ga Ga O O O O Ga Ga O O Ga Ga O O O O Ga Ga O O Ga Ga O O O O Ga Ga O O Ga Ga O O", "substrate_atoms": 75, "positions_from_the_learned_potential_A": [[-5.79, 7.17, 6.52], [-7.71, 2.26, 7.33], [-7.71, 4.18, 7.63], [-7.72, 6.14, 8.0], [-5.78, 1.39, 8.95], [-5.79, 5.91, 10.13], [-7.71, 1.16, 10.9], [-7.71, 3.07, 11.39], [-7.71, 4.99, 11.91], [-5.78, 0.27, 12.61], [-5.78, 4.85, 13.88], [-7.71, 0.13, 14.58], [-7.71, 2.05, 15.1], [-7.71, 3.96, 15.63], [-7.71, 6.5, 16.33], [-5.78, 3.83, 17.59], [-5.78, 6.36, 18.29], [-7.69, 0.99, 18.86], [-7.69, 2.86, 19.47], [-7.76, 5.39, 19.95], [-5.66, 2.44, 21.47], [-5.95, 4.88, 21.76], [-6.07, 6.66, 22.57], [-7.71, 1.12, 23.46], [-7.93, 3.69, 23.13], [-1.94, 7.17, 6.52], [-3.85, 2.26, 7.33], [-3.85, 4.18, 7.63], [-3.86, 6.14, 8.0], [-1.93, 1.39, 8.95], [-1.93, 5.91, 10.13], [-3.86, 1.16, 10.9], [-3.86, 3.07, 11.39], [-3.86, 4.99, 11.91], [-1.93, 0.27, 12.61], [-1.93, 4.85, 13.88], [-3.86, 0.13, 14.58], [-3.86, 2.05, 15.1], [-3.86, 3.96, 15.63], [-3.86, 6.5, 16.33], [-1.93, 3.83, 17.59], [-1.93, 6.36, 18.29], [-3.8, 1.0, 18.88], [-3.76, 2.87, 19.52], [-3.86, 5.47, 20.04], [-1.81, 2.91, 21.37], [-1.76, 6.1, 22.1], [-3.44, 0.59, 23.01], [-3.33, 2.53, 23.55], [-3.75, 4.96, 23.44], [-9.65, 7.17, 6.52], [0.01, 2.26, 7.33], [0.0, 4.18, 7.63], [-0.01, 6.14, 8.0], [-9.64, 1.39, 8.95], [-9.64, 5.91, 10.13], [-0.0, 1.16, 10.9], [0.0, 3.07, 11.39], [0.0, 4.99, 11.91], [-9.64, 0.27, 12.61], [-9.64, 4.85, 13.88], [-0.0, 0.13, 14.58], [-0.0, 2.05, 15.1], [0.0, 3.96, 15.63], [0.0, 6.5, 16.33], [-9.64, 3.83, 17.59], [-9.64, 6.36, 18.29], [-0.02, 1.01, 18.82], [-0.03, 2.92, 19.39], [0.03, 5.63, 20.1], [-9.72, 2.63, 21.13], [-9.62, 5.48, 21.97], [-11.2, 0.04, 22.73], [-10.83, 1.96, 23.38], [-0.02, 4.51, 23.52], [-3.88, 6.53, 41.47], [-6.17, 2.18, 41.48], [-4.84, 0.83, 41.05], [0.99, 7.08, 41.05], [-3.85, 2.82, 40.54], [-3.11, 0.11, 40.54], [-2.33, 1.88, 39.75], [-5.75, 3.15, 39.76], [-5.59, 0.95, 39.29], [-3.18, 5.36, 39.29], [-5.03, 3.34, 37.99], [-2.89, 1.38, 37.98], [0.68, 7.25, 37.6], [-4.8, 1.2, 37.6], [-3.04, 6.66, 36.89], [-6.74, 1.57, 36.88], [-1.45, 5.82, 36.16], [-2.42, 2.19, 36.16], [-2.17, 0.07, 35.81], [-4.34, 2.02, 35.82], [-4.23, 7.25, 34.41], [-6.56, 2.89, 34.41], [-4.96, 1.5, 34.07], [-1.41, 0.3, 34.07], [-4.16, 3.33, 33.35], [-3.36, 0.65, 33.34], [-2.57, 2.48, 32.62], [-1.61, 6.11, 32.62], [-5.86, 1.57, 32.27], [-3.53, 5.94, 32.27], [-0.85, 6.33, 30.87], [-3.18, 1.97, 30.87], [-1.58, 0.59, 30.53], [-5.1, 1.8, 30.53], [-5.29, 0.0, 29.83], [-7.05, 2.15, 29.86], [-1.76, 6.42, 29.1], [-2.75, 2.8, 29.09], [-2.46, 0.63, 28.72], [-4.65, 2.6, 28.72], [-6.52, 0.6, 27.35], [-2.45, 5.9, 27.44], [-5.26, 2.05, 26.99], [-1.66, 0.92, 26.98], [-4.48, 4.04, 26.15], [-3.7, 1.23, 26.22], [-2.84, 2.92, 25.41], [-2.0, 6.6, 25.75], [-6.18, 2.4, 25.29], [-3.82, 6.75, 25.19], [-1.31, 1.69, 41.47], [-1.67, 4.6, 41.48], [-0.34, 3.25, 41.05], [-8.01, 2.24, 41.05], [0.64, 5.24, 40.54], [-10.18, 2.52, 40.54], [-9.4, 4.29, 39.75], [-1.25, 5.56, 39.76], [-1.09, 3.37, 39.29], [-0.61, 0.52, 39.29], [-0.53, 5.76, 37.99], [-9.96, 3.8, 37.98], [-8.32, 2.41, 37.6], [-0.3, 3.62, 37.6], [-0.47, 1.83, 36.89], [-2.24, 3.99, 36.88], [-10.45, 0.98, 36.16], [-9.49, 4.6, 36.16], [-9.24, 2.49, 35.81], [0.16, 4.44, 35.82], [-1.66, 2.41, 34.41], [-2.06, 5.31, 34.41], [-0.46, 3.92, 34.07], [-8.48, 2.72, 34.07], [0.34, 5.75, 33.35], [-10.43, 3.07, 33.34], [-9.64, 4.9, 32.62], [-10.61, 1.27, 32.62], [-1.36, 3.99, 32.27], [-0.96, 1.11, 32.27], [-9.85, 1.49, 30.87], [-10.25, 4.39, 30.87], [-8.65, 3.0, 30.53], [-0.6, 4.22, 30.53], [-0.79, 2.42, 29.83], [-2.55, 4.57, 29.84], [-10.78, 1.57, 29.09], [-9.82, 5.22, 29.12], [-9.58, 3.07, 28.71], [-0.16, 5.0, 28.69], [-2.01, 2.97, 27.38], [0.25, 1.1, 27.34], [-0.82, 4.4, 26.95], [-8.83, 3.16, 26.97], [-0.01, 6.36, 26.14], [0.8, 3.72, 26.1], [-9.82, 5.5, 25.84], [-10.99, 1.71, 25.29], [-1.83, 4.64, 25.27], [-1.31, 1.72, 25.27], [-8.37, 4.11, 41.47], [-8.74, 7.02, 41.48], [-7.41, 5.67, 41.05], [-3.51, 4.66, 41.05], [-8.35, 0.4, 40.54], [-5.68, 4.94, 40.54], [-4.9, 6.71, 39.75], [-10.25, 0.73, 39.76], [-8.16, 5.79, 39.29], [-7.68, 2.94, 39.29], [-9.53, 0.92, 37.99], [-5.46, 6.22, 37.98], [-3.82, 4.83, 37.6], [-7.37, 6.04, 37.6], [-7.54, 4.25, 36.89], [-9.31, 6.4, 36.88], [-5.95, 3.4, 36.16], [-4.99, 7.02, 36.16], [-4.74, 4.9, 35.81], [-6.91, 6.86, 35.82], [-8.73, 4.83, 34.41], [-11.06, 0.47, 34.41], [-7.53, 6.34, 34.07], [-3.98, 5.13, 34.07], [-8.66, 0.91, 33.35], [-5.94, 5.49, 33.34], [-7.07, 0.07, 32.62], [-6.11, 3.69, 32.62], [-8.43, 6.41, 32.27], [-8.03, 3.53, 32.27], [-5.35, 3.91, 30.87], [-5.75, 6.81, 30.87], [-4.15, 5.42, 30.53], [-7.67, 6.64, 30.53], [-7.86, 4.84, 29.87], [-9.62, 7.01, 29.85], [-6.28, 4.02, 29.14], [-7.23, 0.38, 29.09], [-5.08, 5.5, 28.72], [-9.13, 0.21, 28.72], [-9.0, 5.56, 27.5], [-6.94, 3.44, 27.51], [-7.78, 7.03, 26.93], [-4.36, 5.82, 26.94], [-8.99, 1.47, 26.08], [-6.24, 6.1, 26.13], [-7.23, 0.84, 25.29], [-6.47, 4.22, 25.86], [-8.85, 6.97, 25.19], [-8.36, 4.21, 25.41]], "relaxed_positions_A": [[-5.79, 7.17, 6.52], [-7.71, 2.26, 7.33], [-7.71, 4.18, 7.63], [-7.72, 6.14, 8.0], [-5.78, 1.39, 8.95], [-5.79, 5.91, 10.13], [-7.71, 1.16, 10.9], [-7.71, 3.07, 11.39], [-7.71, 4.99, 11.91], [-5.78, 0.27, 12.61], [-5.78, 4.85, 13.88], [-7.71, 0.13, 14.58], [-7.71, 2.05, 15.1], [-7.71, 3.96, 15.63], [-7.71, 6.5, 16.33], [-5.78, 3.83, 17.59], [-5.78, 6.36, 18.29], [-7.7, 0.99, 18.84], [-7.7, 2.86, 19.42], [-7.76, 5.4, 19.97], [-5.65, 2.41, 21.53], [-5.96, 4.86, 21.76], [-6.07, 6.64, 22.58], [-7.7, 1.1, 23.45], [-7.95, 3.65, 23.13], [-1.94, 7.17, 6.52], [-3.85, 2.26, 7.33], [-3.85, 4.18, 7.63], [-3.86, 6.14, 8.0], [-1.93, 1.39, 8.95], [-1.93, 5.91, 10.13], [-3.86, 1.16, 10.9], [-3.86, 3.07, 11.39], [-3.86, 4.99, 11.91], [-1.93, 0.27, 12.61], [-1.93, 4.85, 13.88], [-3.86, 0.13, 14.58], [-3.86, 2.05, 15.1], [-3.86, 3.96, 15.63], [-3.86, 6.5, 16.33], [-1.93, 3.83, 17.59], [-1.93, 6.36, 18.29], [-3.8, 0.99, 18.89], [-3.75, 2.86, 19.52], [-3.86, 5.47, 20.07], [-1.79, 2.86, 21.4], [-1.77, 6.11, 22.06], [-3.46, 0.58, 23.0], [-3.35, 2.52, 23.54], [-3.73, 4.96, 23.43], [-9.65, 7.17, 6.52], [0.01, 2.26, 7.33], [0.0, 4.18, 7.63], [-0.01, 6.14, 8.0], [-9.64, 1.39, 8.95], [-9.64, 5.91, 10.13], [-0.0, 1.16, 10.9], [0.0, 3.07, 11.39], [0.0, 4.99, 11.91], [-9.64, 0.27, 12.61], [-9.64, 4.85, 13.88], [0.0, 0.13, 14.58], [0.0, 2.05, 15.1], [0.0, 3.96, 15.63], [0.0, 6.5, 16.33], [-9.64, 3.83, 17.59], [-9.64, 6.36, 18.29], [-0.03, 1.01, 18.81], [-0.03, 2.91, 19.36], [0.03, 5.64, 20.12], [-9.73, 2.67, 21.12], [-9.6, 5.49, 21.96], [-11.18, 0.06, 22.71], [-10.81, 1.97, 23.37], [-0.02, 4.54, 23.51], [-3.87, 6.54, 41.45], [-6.16, 2.2, 41.45], [-4.83, 0.85, 41.03], [0.99, 7.09, 41.03], [-3.85, 2.83, 40.51], [-3.11, 0.12, 40.52], [-2.33, 1.89, 39.73], [-5.75, 3.16, 39.73], [-5.58, 0.96, 39.27], [-3.18, 5.37, 39.27], [-5.03, 3.35, 37.96], [-2.89, 1.39, 37.96], [0.68, 7.26, 37.58], [-4.8, 1.21, 37.58], [-3.04, 6.68, 36.87], [-6.74, 1.58, 36.86], [-1.45, 5.83, 36.14], [-2.42, 2.2, 36.14], [-2.17, 0.08, 35.79], [-4.34, 2.03, 35.79], [-4.23, 7.26, 34.39], [-6.56, 2.9, 34.39], [-4.95, 1.51, 34.05], [-1.41, 0.31, 34.04], [-4.16, 3.34, 33.33], [-3.36, 0.66, 33.32], [-2.57, 2.5, 32.6], [-1.61, 6.12, 32.59], [-5.86, 1.58, 32.25], [-3.53, 5.96, 32.25], [-0.85, 6.34, 30.85], [-3.18, 1.99, 30.85], [-1.57, 0.6, 30.51], [-5.1, 1.81, 30.5], [-5.28, 0.02, 29.8], [-7.05, 2.16, 29.84], [-1.76, 6.43, 29.09], [-2.75, 2.81, 29.07], [-2.46, 0.64, 28.69], [-4.65, 2.61, 28.69], [-6.52, 0.62, 27.33], [-2.45, 5.91, 27.42], [-5.26, 2.06, 26.97], [-1.66, 0.93, 26.96], [-4.48, 4.04, 26.12], [-3.69, 1.24, 26.2], [-2.83, 2.93, 25.4], [-1.99, 6.61, 25.74], [-6.19, 2.4, 25.26], [-3.81, 6.75, 25.17], [-1.3, 1.7, 41.45], [-1.67, 4.61, 41.45], [-0.33, 3.26, 41.03], [-8.0, 2.25, 41.03], [0.65, 5.25, 40.51], [-10.18, 2.54, 40.52], [-9.39, 4.31, 39.73], [-1.25, 5.58, 39.73], [-1.09, 3.38, 39.27], [-0.61, 0.53, 39.27], [-0.53, 5.77, 37.96], [-9.96, 3.81, 37.96], [-8.32, 2.42, 37.58], [-0.3, 3.63, 37.58], [-0.47, 1.84, 36.87], [-2.24, 4.0, 36.86], [-10.45, 0.99, 36.14], [-9.49, 4.62, 36.14], [-9.24, 2.5, 35.79], [0.16, 4.45, 35.79], [-1.66, 2.42, 34.39], [-2.06, 5.32, 34.39], [-0.45, 3.93, 34.05], [-8.48, 2.73, 34.04], [0.34, 5.76, 33.33], [-10.43, 3.08, 33.32], [-9.64, 4.91, 32.6], [-10.61, 1.28, 32.59], [-1.36, 4.0, 32.25], [-0.96, 1.12, 32.25], [-9.85, 1.51, 30.85], [-10.25, 4.4, 30.85], [-8.64, 3.02, 30.51], [-0.6, 4.23, 30.5], [-0.78, 2.43, 29.8], [-2.55, 4.58, 29.82], [-10.78, 1.58, 29.06], [-9.82, 5.23, 29.11], [-9.57, 3.09, 28.68], [-0.16, 5.01, 28.67], [-2.01, 2.98, 27.35], [0.25, 1.12, 27.31], [-0.81, 4.4, 26.94], [-8.82, 3.16, 26.95], [-0.01, 6.37, 26.12], [0.8, 3.73, 26.07], [-9.82, 5.51, 25.83], [-10.99, 1.72, 25.29], [-1.83, 4.64, 25.24], [-1.3, 1.73, 25.24], [-8.37, 4.12, 41.45], [-8.73, 7.03, 41.45], [-7.4, 5.68, 41.03], [-3.5, 4.67, 41.03], [-8.35, 0.41, 40.51], [-5.68, 4.95, 40.52], [-4.9, 6.72, 39.73], [-10.25, 0.74, 39.73], [-8.15, 5.8, 39.27], [-7.67, 2.95, 39.27], [-9.53, 0.94, 37.96], [-5.46, 6.23, 37.96], [-3.82, 4.84, 37.58], [-7.37, 6.05, 37.58], [-7.54, 4.26, 36.87], [-9.31, 6.42, 36.86], [-5.95, 3.41, 36.14], [-4.99, 7.03, 36.14], [-4.74, 4.92, 35.79], [-6.91, 6.87, 35.79], [-8.73, 4.84, 34.39], [-11.06, 0.48, 34.39], [-7.52, 6.35, 34.05], [-3.98, 5.15, 34.04], [-8.66, 0.92, 33.33], [-5.93, 5.5, 33.32], [-7.07, 0.08, 32.6], [-6.11, 3.7, 32.59], [-8.43, 6.42, 32.25], [-8.03, 3.54, 32.25], [-5.35, 3.92, 30.85], [-5.75, 6.82, 30.85], [-4.15, 5.43, 30.51], [-7.67, 6.65, 30.5], [-7.86, 4.85, 29.84], [-9.62, 7.02, 29.83], [-6.28, 4.03, 29.12], [-7.23, 0.39, 29.07], [-5.08, 5.51, 28.7], [-9.13, 0.23, 28.69], [-9.0, 5.58, 27.48], [-6.94, 3.45, 27.49], [-7.78, 7.04, 26.91], [-4.35, 5.82, 26.92], [-8.99, 1.48, 26.06], [-6.24, 6.11, 26.1], [-7.22, 0.83, 25.3], [-6.47, 4.23, 25.84], [-8.85, 6.98, 25.16], [-8.35, 4.23, 25.4]], "largest_force_eV_per_A": 0.075}, "notes_on_the_results": {"warnings": ["The slab of Ga₂O₃ carries a field, by which its levels are put 0.17 eV lower at the interface than in its middle. The values are less sure for that."]}, "run_times": ["structure search with the learned potential PET-MAD and D3 (225 atoms): 1,139 s on 16 vCPUs (AMD EPYC).", "r²SCAN+rVV10 potentials and edges of a bulk crystal in our DFT code, 2 runs (5 to 10 atoms): 5 to 7 s each on 16 vCPUs (AMD EPYC).", "HSE06 band edges of a bulk crystal in our DFT code, 2 runs (5 to 10 atoms): 7 to 10 s each on 16 vCPUs (AMD EPYC).", "r²SCAN+rVV10 relaxation of a slab in our DFT code, 3 runs (75 to 225 atoms): 52 to 449 s each on 16 vCPUs (AMD EPYC, Intel Xeon).", "r²SCAN+rVV10 single point of a slab in our DFT code, 3 runs (75 to 225 atoms): 45 to 253 s each on 16 vCPUs (AMD EPYC)."]}